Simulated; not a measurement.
{"formula": "Lu3RuO7", "space_group": "Amm2", "property": "phonon spectrum", "method": {"name": "harmonic phonons by finite displacements in r²SCAN", "program": "The DFT code for the forces and phonopy 4.13 for the interpolation, with our own scripts for the force constants and sums", "known_error": "In our tests of r²SCAN on magnetic insulators, mostly with a U, the highest optical frequency at Γ, without any longitudinal shift, was typically 1% from the measured one and at worst 35% (17 crystals), and the entropy, which lacks the spins' part, up to 22% too low (4)."}, "notes": ["The force constants are from frozen waves at 8 distinct wavevectors, on a superlattice that is at least 12 Å across.", "Its magnetic state has less symmetry than its space group, as has any distortion that comes with it, which can split modes, and where it makes two kinds of one named point, the softer is listed.", "The LO–TO splitting is from Born charges and ε∞ found by perturbation theory with PBEsol+U, on the crystal as relaxed in PBEsol+U, with a U of 3.5 eV on Ru, so the longitudinal modes and the highest frequency are less sure than the rest.", "The sums over the modes are given whether or not the crystal survives to each temperature, and leave out anharmonicity, thermal expansion and the spins' part.", "An instability between the calculated wavevectors could be missed, as could a weak one to a uniform strain.", "The Debye temperature is that of a Debye spectrum with the same mean frequency, and can lie far from the usual one, which rests on the sound waves.", "The dispersion's lines are in the reciprocal axes of the conventional cell, and run from Γ up to the wave that doubles the primitive cell. A point with * is interpolated, which is least sure for the lowest branches, and can make a real mode imaginary. At ζ = 0 the longitudinal modes have their shift for that direction. The moments make some equivalent directions unlike. Each line is only one of those, and its indices don't say which.", "Wavevectors q are in the reciprocal axes of the conventional cell. After ≡ comes the shortest equivalent one.", "The remaining notes are on the crystal's structure and ground state.", "r²SCAN can choose the wrong magnetic order, or give one to a crystal that really has none."], "caution": "The crystal's structure or ground state is in some doubt; see the notes after the results.", "values": {"has_imaginary_modes": false, "highest_frequency_cm-1": 839, "optical_frequencies_at_gamma_cm-1": [79, 79, 83, 85, 90, 95, 104, 116, 122, 126, 131, 134, 155, 159, 163, 165, 169, 174, 176, 188, 204, 207, 226, 265, 268, 277, 289, 294, 295, 319, 324, 329, 330, 354, 369, 372, 379, 384, 387, 390, 397, 398, 399, 422, 426, 436, 461, 466, 497, 502, 511, 516, 539, 540, 560, 608, 613, 650, 673, 688, 696, 741, 839], "frequencies_at_zone_boundary_cm-1": {"q = (0, 0, 1) ≡ (0, 1, 0)": [30, 73, 84, 85, 88, 90, 94, 97, 98, 102, 117, 121, 121, 123, 138, 140, 142, 162, 166, 169, 171, 172, 188, 201, 205, 243, 268, 289, 297, 298, 302, 304, 310, 323, 326, 330, 354, 367, 368, 377, 378, 384, 394, 407, 411, 417, 423, 425, 458, 460, 475, 491, 498, 511, 564, 564, 566, 589, 605, 652, 652, 694, 701, 743, 751, 835], "q = (0, 1/2, 1/2)": [41, 47, 68, 74, 75, 78, 93, 105, 105, 110, 112, 117, 123, 128, 138, 142, 149, 151, 161, 180, 182, 185, 192, 200, 212, 224, 256, 286, 290, 297, 304, 312, 314, 323, 329, 334, 354, 358, 368, 375, 378, 390, 391, 397, 409, 417, 429, 437, 461, 465, 470, 484, 500, 513, 543, 545, 568, 582, 617, 647, 665, 666, 696, 723, 759, 836], "q = (1/2, 1/2, 1/2)": [42, 45, 76, 79, 92, 92, 94, 101, 104, 112, 115, 116, 126, 130, 135, 142, 154, 158, 174, 174, 185, 187, 190, 202, 214, 222, 255, 258, 282, 297, 310, 310, 314, 318, 334, 340, 349, 355, 370, 382, 392, 392, 399, 400, 415, 422, 437, 437, 439, 454, 479, 484, 496, 514, 523, 549, 561, 598, 614, 618, 676, 693, 704, 708, 803, 825], "q = (1/2, 0, 0)": [59, 59, 64, 72, 88, 88, 90, 94, 114, 117, 118, 122, 123, 125, 140, 142, 146, 146, 163, 177, 183, 185, 198, 205, 211, 221, 246, 252, 287, 297, 300, 312, 317, 320, 334, 356, 360, 375, 378, 381, 384, 388, 394, 411, 414, 415, 421, 429, 441, 452, 462, 496, 501, 514, 529, 545, 554, 588, 592, 603, 673, 684, 689, 706, 812, 827], "q = (1/2, 0, 1) ≡ (1/2, 1, 0)": [63, 76, 78, 79, 87, 95, 98, 99, 100, 101, 105, 113, 127, 127, 134, 135, 150, 161, 164, 172, 185, 192, 194, 203, 210, 224, 250, 252, 282, 304, 307, 310, 320, 326, 332, 337, 360, 361, 372, 373, 379, 391, 408, 415, 416, 420, 426, 441, 447, 454, 457, 493, 498, 507, 531, 560, 569, 592, 626, 632, 690, 692, 700, 714, 801, 825]}, "dispersion_cm-1": {"(ζ, 0, 0)": {"ζ = 0": [0, 0, 0, 79, 79, 83, 85, 90, 95, 104, 116, 122, 126, 131, 134, 156, 159, 163, 165, 169, 174, 176, 188, 204, 207, 226, 265, 268, 289, 294, 295, 319, 324, 329, 330, 338, 354, 369, 379, 384, 387, 390, 396, 398, 399, 422, 426, 436, 441, 461, 468, 497, 502, 511, 516, 540, 560, 582, 608, 613, 650, 674, 696, 741, 758, 839], "ζ = 1/4*": [33, 39, 63, 73, 75, 85, 88, 96, 100, 107, 118, 122, 126, 130, 134, 149, 156, 161, 166, 174, 178, 178, 186, 197, 210, 232, 254, 273, 280, 289, 293, 318, 323, 329, 334, 354, 357, 362, 371, 386, 387, 389, 392, 404, 409, 420, 431, 432, 443, 448, 467, 496, 506, 515, 516, 546, 554, 586, 598, 609, 660, 680, 692, 721, 786, 837], "ζ = 1/2": [59, 59, 64, 72, 88, 88, 90, 94, 114, 117, 118, 122, 123, 125, 140, 142, 146, 146, 163, 177, 183, 185, 198, 205, 211, 221, 246, 252, 287, 297, 300, 312, 317, 320, 334, 356, 360, 375, 378, 381, 384, 388, 394, 411, 414, 415, 421, 429, 441, 452, 462, 496, 501, 514, 529, 545, 554, 588, 592, 603, 673, 684, 689, 706, 812, 827]}, "(0, ζ, 0)": {"ζ = 0": [0, 0, 0, 79, 79, 83, 85, 90, 95, 104, 117, 122, 126, 134, 134, 155, 159, 163, 165, 170, 174, 176, 204, 205, 213, 227, 265, 268, 277, 294, 294, 319, 324, 329, 329, 342, 354, 369, 372, 379, 387, 388, 397, 398, 399, 422, 426, 430, 441, 461, 466, 502, 511, 513, 539, 540, 547, 560, 613, 650, 657, 673, 688, 730, 741, 839], "ζ = 1/2*": [46, 53, 71, 76, 84, 87, 91, 93, 103, 106, 112, 117, 121, 130, 137, 143, 147, 153, 154, 163, 184, 188, 200, 206, 214, 226, 264, 275, 287, 291, 307, 317, 321, 324, 342, 350, 358, 360, 361, 362, 376, 389, 393, 395, 407, 417, 430, 433, 447, 463, 480, 482, 503, 514, 551, 557, 563, 565, 608, 645, 668, 676, 695, 738, 746, 837], "ζ = 1": [30, 73, 84, 85, 88, 90, 94, 97, 98, 102, 117, 121, 121, 123, 138, 140, 142, 162, 166, 169, 171, 172, 188, 201, 205, 243, 268, 289, 297, 298, 302, 304, 310, 323, 326, 330, 354, 367, 368, 377, 378, 384, 394, 407, 411, 417, 423, 425, 458, 460, 475, 491, 498, 511, 564, 564, 566, 589, 605, 652, 652, 694, 701, 743, 751, 835]}, "(0, 0, ζ)": {"ζ = 0": [0, 0, 0, 79, 79, 84, 85, 90, 95, 104, 116, 122, 131, 131, 134, 155, 163, 165, 168, 169, 176, 188, 201, 204, 207, 226, 265, 268, 277, 289, 294, 295, 324, 329, 330, 331, 354, 369, 372, 379, 384, 389, 390, 397, 399, 406, 425, 436, 460, 466, 495, 497, 506, 516, 539, 539, 540, 564, 608, 650, 673, 674, 688, 696, 751, 839], "ζ = 1/2*": [38, 45, 57, 60, 85, 88, 94, 99, 107, 112, 113, 118, 125, 127, 143, 146, 148, 149, 150, 183, 183, 186, 194, 196, 210, 225, 260, 282, 289, 292, 298, 314, 318, 319, 333, 342, 354, 355, 369, 380, 389, 390, 394, 396, 399, 417, 422, 438, 457, 471, 473, 478, 502, 503, 550, 555, 573, 577, 606, 650, 662, 678, 696, 720, 752, 836], "ζ = 1": [30, 73, 84, 85, 88, 90, 94, 97, 98, 102, 117, 121, 121, 123, 138, 140, 142, 162, 166, 169, 171, 172, 188, 201, 205, 243, 268, 289, 297, 298, 302, 304, 310, 323, 326, 330, 354, 367, 368, 377, 378, 384, 394, 407, 411, 417, 423, 425, 458, 460, 475, 491, 498, 511, 564, 564, 566, 589, 605, 652, 652, 694, 701, 743, 751, 835]}}, "density_of_states": {"bin_width_cm-1": 50, "percent_of_modes": [2, 10, 13, 11, 4, 6, 9, 11, 8, 6, 4, 4, 3, 4, 2, 1, 2]}, "mean_frequency_cm-1": 332, "mean_frequency_by_element_cm-1": {"Lu": 126, "Ru": 276, "O": 428}, "debye_temperature_of_the_mean_frequency_K": 637, "widest_gap_cm-1": 11, "branch_groups": [{"branches": 65, "range_cm-1": [0, 812], "kinetic_energy_percent": {"O": 63, "Lu": 28}}, {"branches": 1, "range_cm-1": [823, 839], "kinetic_energy_percent": {"O": 98}}], "zero_point_energy_meV_per_atom": 61.8, "vibrational_free_energy_meV_per_atom": {"50 K": 61, "100 K": 59, "200 K": 48, "298 K": 30, "600 K": -65, "1000 K": -246}, "vibrational_entropy_J_per_K_mol_atoms": {"50 K": 1.9, "100 K": 6.2, "200 K": 14.8, "298 K": 21.9, "600 K": 37.1, "1000 K": 49.3}, "isochoric_heat_capacity_J_per_K_mol_atoms": {"50 K": 3.9, "100 K": 8.9, "200 K": 15.9, "298 K": 19.6, "600 K": 23.3, "1000 K": 24.3}, "isochoric_specific_heat_at_298_K_J_per_g_K": 0.292, "mean_on_site_force_constant_N_per_m": {"Lu": 208, "Ru": 601, "O": 201}, "rms_displacement_along_one_axis_at_298_K_Å": {"Lu": 0.069, "Ru": 0.056, "O": 0.087}, "rms_displacement_along_one_axis_at_0_K_Å": {"Lu": 0.031, "Ru": 0.029, "O": 0.056}, "rms_displacement_by_axis_at_298_K_Å": {"Lu": {"a": 0.063, "b": 0.067, "c": 0.077}, "Ru": {"a": 0.049, "b": 0.052, "c": 0.065}, "O": {"a": 0.074, "b": 0.087, "c": 0.099}}}, "structure": {"cell": {"a": 7.199, "b": 10.224, "c": 7.316}, "sites": [["Lu", "4c", 0.2469, 0, 0], ["Lu", "4d", 0, 0.2225, 0.3291], ["Lu", "4e", 0.5, 0.2314, 0.752], ["Ru", "4c", 0.2514, 0, 0.5438], ["O", "2a", 0, 0, 0.4568], ["O", "2b", 0.5, 0, 0.6416], ["O", "4d", 0, 0.1356, 0.0605], ["O", "4e", 0.5, 0.1334, 0.0199], ["O", "8f", 0.2132, 0.1288, 0.7417], ["O", "8f", 0.2904, 0.1333, 0.3675]], "relaxed_in": "r²SCAN", "starting_structure": "a guess, made by putting other elements into another crystal's structure, and relaxing or resizing it with learned potentials"}, "ground_state": {"method": "r²SCAN", "program": "dft", "energy_above_hull_meV_per_atom": 0, "magnetic_order": "antiferromagnetic"}, "notes_on_the_results": {"notes": ["The optical frequencies at Γ are without the shift of the longitudinal modes, which takes none above the highest.", "The zone's boundary is listed only where a wave doubles the cell. The softest mode there has 51% of its kinetic energy on Lu and 49% on O. O moves furthest.", "The forces are those of its calculated antiferromagnetic order at 0 K.", "The remaining notes are on the crystal's structure and ground state.", "The crystal's relaxation began in space group Cmcm with 22 atoms in the primitive cell, and didn't keep that symmetry.", "The pattern of the opposed spins is in doubt, since the order that was lowest in rougher runs seems to lack a change of structure by which the ground state gained.", "Without a U, the gap in r²SCAN of a compound with moments on an open d shell can be several times too narrow.", "The ground state leaves out spin–orbit coupling, which is strong on Ru, and can change or remove the moments, and with them the order and any gap."]}, "run_times": {"this_property": ["r²SCAN single point, 323 runs (spin-polarised): from 64 s (44 atoms, 64 k-points) to 7.4 min (88 atoms, 32 k-points) on 16 vCPUs (AMD EPYC), summing to 18 h.", "PBEsol+U single point, 2 runs (44 atoms, spin-polarised): 25 s (24 k-points) and 64 s (81 k-points) on 16 vCPUs (AMD EPYC).", "PBEsol+U relaxation (44 atoms, 24 k-points, spin-polarised, 6 steps): 64 s on 16 vCPUs (AMD EPYC).", "PBEsol+U single point with band energies, 2 runs (44 atoms, 81 k-points, spin-polarised): 2.5 min (bands at 58 k-points) and 3.5 min (bands at 70 k-points) on 16 vCPUs (AMD EPYC).", "PBEsol+U DFPT permittivity and Born charges with their ground state (44 atoms, 45 k-points, 96-point k-mesh for the field's response in a reduced basis, spin-polarised): 26 min on 32 vCPUs (AMD EPYC).", "phonopy, phonon spectrum and thermal properties from given force constants (22 atoms): 19 s on 4 vCPUs (Intel Xeon).", "phonopy, phonon density of states from given force constants (22 atoms): 6 s on 4 vCPUs (Intel Xeon).", "phonopy, phonon dispersion from given force constants (22 atoms): 2 s on 4 vCPUs (Intel Xeon).", "Together these used 297 vCPU-hours."]}}